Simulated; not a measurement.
{"formula": "Y4RuIr3", "space_group": "I4/mmm", "property": "Bader charges", "method": {"name": "r²SCAN, with Bader's analysis of the density", "program": "our DFT code", "known_error": "In our tests on over 100 crystals, our DFT code's and VASP's mean charges of an element differed by 0.01 e in the median, and by about 0.3 e at most, in perchlorates, where our DFT code's match a calculation with all the electrons."}, "notes": ["Sites are numbered by element in the order of the structure's list, and are given only where an element's atoms differ by 0.05 e or more.", "A Bader charge is not an oxidation state: in a salt it's usually smaller, and in an alloy it also counts how the atoms share the space.", "Our own script averages the atoms' charges, and gives any maximum of the density on a bond between two like atoms of a non-metal or metalloid to those atoms.", "Electrons between the atoms, as in an electride, count as an atom's unless the density has a maximum there.", "The values leave out spin–orbit coupling."], "values": {"mean_charges_e": {"Y": 1.65, "Ru": -1.29, "Ir": -1.77}, "charges_of_unlike_sites_e": {"Ir1": -1.9, "Ir2": -1.7}, "mean_basin_volumes_Å3": {"Y": 13.7, "Ru": 23.7, "Ir": 26.6}}, "structure": {"cell": {"a": 4.822, "c": 13.628}, "sites": [["Y", "8g", 0, 0.5, 0.1243], ["Ru", "2a", 0, 0, 0], ["Ir", "2b", 0, 0, 0.5], ["Ir", "4e", 0, 0, 0.2489]], "relaxed_in": "r²SCAN", "starting_structure": "a guess, made by putting other elements into another crystal's structure, and relaxing or resizing it with learned potentials"}, "ground_state": {"method": "r²SCAN", "program": "our DFT code", "energy_above_hull_meV_per_atom": 20, "magnetic_order": "none"}, "run_times": {"this_property": ["Our DFT code, r²SCAN single point with Bader charges (8 atoms, 576 k-points): 18 s on 4 vCPUs (AMD EPYC)."]}}